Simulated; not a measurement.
{"formula": "Ra4GdIr3O12", "space_group": "R-3m", "property": "Bader charges", "method": {"name": "r²SCAN, with Bader's analysis of the density", "program": "our DFT code", "known_error": "In our tests on over 100 crystals, our DFT code's and VASP's mean charges of an element differed by 0.01 e in the median, and by about 0.3 e at most, in perchlorates, where our DFT code's match a calculation with all the electrons."}, "notes": ["Sites are numbered by element in the order of the structure's list, and are given only where an element's atoms differ by 0.05 e or more.", "A Bader charge is not an oxidation state: in a salt it's usually smaller, and in an alloy it also counts how the atoms share the space.", "Our own script averages the atoms' charges, and gives any maximum of the density on a bond between two like atoms of a non-metal or metalloid to those atoms.", "The values leave out spin–orbit coupling.", "The remaining notes are on the crystal's structure and ground state.", "Nearly all the compounds of Ra from which the hull is built are copies of like elements' compounds, so a missing competing phase is likelier than usual.", "The ground state's band edges weren't searched for again with spin–orbit coupling, so its gap with that may be too wide. The ground state's two gaps alone don't show whether spin–orbit coupling has inverted the bands.", "Without a U, r²SCAN can turn an insulating oxide or halide with moments into a metal.", "The magnetic orders were compared without spin–orbit coupling, which is strong on Ir, and can change which is lowest.", "r²SCAN can give a metal moments that are too large, or that the real one lacks, and can choose the wrong order."], "caution": "Some of these results are doubtful; see the notes after them.", "structure": {"cell": {"a": 5.996, "c": 29.537}, "sites": [["Ra", "6c", 0, 0, 0.1291], ["Ra", "6c", 0, 0, 0.2864], ["Gd", "3a", 0, 0, 0], ["Ir", "3b", 0, 0, 0.5], ["Ir", "6c", 0, 0, 0.4141], ["O", "18h", 0.1537, 0.8463, 0.4576], ["O", "18h", 0.1556, 0.8444, 0.6231]], "relaxed_in": "r²SCAN", "starting_structure": "a guess, made by putting other elements into another crystal's structure, with its cell estimated from like compounds, by learned potentials and a fit to DFT's volumes"}, "values": {"mean_charges_e": null}, "ground_state": {"method": "r²SCAN", "program": "our DFT code", "energy_above_hull_meV_per_atom": 0, "magnetic_order": "antiferromagnetic"}, "notes_on_the_results": {"notes": ["A run for this analysis departs from the ground state's: a moment differs by 0.92 μB. So one of the two isn't converged, or they are in different states. For that reason its figures, which follow, don't count as the crystal's values.", "Bader charges, in e, as each element's mean: Ra +1.65, Gd +2.10, Ir +1.73 and O −1.16.", "Where an element's atoms differ, their charges by site are: Ir1 +1.60, Ir2 +1.80, O1 −1.11 and O2 −1.21.", "The atoms' regions have mean volumes, in Å³, of: Ra 25.8, Gd 13.7, Ir 11.5 and O 12.9.", "The remaining notes are on the crystal's structure and ground state.", "The crystal's relaxation began in space group C2/m with 20 atoms in the primitive cell, and ended within 0.03 Å of the higher symmetry of space group R-3m.", "The ground state's Fermi level lies about 0.3 eV below a gap of about 0.4 eV, with 4 holes between them for every 40 atoms."]}, "run_times": {"this_property": ["Our DFT code, r²SCAN single point with Bader charges (40 atoms, 192 k-points, spin-polarised): 12 min on 16 vCPUs (Intel Xeon)."]}}